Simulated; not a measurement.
{"material": "Fm-3m Li₂O(111) on Fd-3m MgAl₂O₄(111)", "family": "junctions of semiconductors and insulators", "design": {"substrate": "MgAl2O4", "film": "Li2O", "fit": 1}, "method": "One abrupt interface between two stoichiometric slabs in vacuum, at 0 K, with the film strained to the substrate. Indices are on the axes of each space group's standard setting. Each crystal was relaxed beforehand in r²SCAN+rVV10 in VASP. The learned potential PET-MAD ranked its faces and endings, and with D3 chose the arrangement, and but for magnetic metals and some other magnets set the film's thinning and inner displacements and each slab's far face, which DFT holds as they are. r²SCAN+rVV10 in our DFT code (PAW, 480 eV, dipole correction) relaxed up to 6 Å on each side of the interface, and the same atoms of each slab alone, for up to three pairs of endings. The values are those of the pair with the highest work of separation less the cost of its two cuts, which is the potential's less what the bare slabs gain in DFT. Band edges are those of the unstrained bulk crystals in HSE06, plus any spin–orbit shift from r²SCAN in VASP, lined up by the atoms' potentials in each slab's middle, and followed to the interface along any field there.", "check_against_measurements": {"summary": "The valence offsets were compared with published measurements on 103 pairs, whatever face was measured, and the conduction offsets on 40, many of them derived from measured gaps. They were 0.91 and 0.93 eV off (root mean square). Half of the valence offsets were within 0.38 eV, but 19 missed by over 1 eV, and the worst by 3.9 eV. Sorted afterwards, those with a face that is said to be made neutral by a partly filled plane, or with a warning of a field, did no better than predicting no change, and those with a gap of over 6 eV were about 1.2 eV off. The work and the dipole are unchecked. About a fifth of the library was added after this comparison: most of its magnets, ordered alloys and semimetals, every crystal of over 24 atoms, and those with Pr, Nd or a noble gas.", "properties": {"valence offset": {"bar": "missed, with a mean error in a change of 0.92 eV, against a bar of 0.35 and 1.76 for predicting no change", "least_change_taken_as_resolved": "0.95 eV"}, "conduction offset": {"bar": "missed, with a mean error in a change of 0.70 eV, against a bar of 0.35 and 1.42 for predicting no change", "least_change_taken_as_resolved": "0.95 eV"}}}, "known_limit": "Our DFT code often warns that a k-mesh, which is shifted off Γ, lacks the crystal's symmetry. For 107 bulk crystals with that warning, the HSE06 gaps were within 0.1 eV of VASP's. Its effect on the slabs is untested.", "warnings": ["Nothing tests how far the two crystals would react in time, or whether this interface could be grown. Other faces, endings or oxygen contents can give very different values."], "caution": "Some of these results are doubtful; see the notes after them.", "substrate": {"formula": "MgAl2O4", "space_group": "Fd-3m", "lattice_lengths_A": [8.062, 8.062, 8.062], "face": "(111)", "cells_in_the_ending": 2, "outer_planes_before_relaxing": "Al, Mg₂ at 0.6 Å, O₈ at 1.3 Å, Al₆ at 2.3 Å", "on_the_relaxed_bare_face": "each element's outermost atom lies at a depth of 0.0 Å for Al, 0.3 Å for Mg and 0.6 Å for O", "hse06_gap_eV": 7.27, "r2scan_rvv10_gap_without_spin_orbit_coupling_eV": 6.22, "spin_orbit_coupling_included": false, "bare_ionisation_energy_eV": 5.28, "bare_electron_affinity_eV": -1.99}, "film": {"formula": "Li2O", "space_group": "Fm-3m", "lattice_lengths_A": [4.565, 4.565, 4.565], "face": "(111)", "cells_in_the_ending": 1, "outer_planes_before_relaxing": "Li, O at 0.7 Å, Li at 1.3 Å, Li at 2.6 Å", "on_the_relaxed_bare_face": "each element's outermost atom lies at a depth of 0.0 Å for Li and 0.6 Å for O", "note": "The lattice lengths are the unstrained crystal's, and the bare levels the strained film's.", "hse06_gap_eV": 6.67, "r2scan_rvv10_gap_without_spin_orbit_coupling_eV": 5.72, "spin_orbit_coupling_included": false, "bare_ionisation_energy_eV": 5.06, "bare_electron_affinity_eV": -1.6}, "fit": "6 cells of Li₂O(111) on 2 of MgAl₂O₄(111), with [1-21] along [1-10], in 56.3 Å² and 238 atoms; the film is strained by +2.0% and +2.0% in the plane and −0.8% along its normal", "values": {"valence_offset_eV": 0.69, "conduction_offset_eV": 0.09, "work_of_separation_J_per_m2": 2.9, "shortest_distance_across_A": 1.71, "interface_dipole_eV": 0.47, "alignment": "between types I and II, as the two conduction edges are nearly level"}, "standard_errors": {}, "definitions": {"valence_offset_eV": "The film's valence edge less the substrate's.", "conduction_offset_eV": "The film's conduction edge less the substrate's.", "work_of_separation_J_per_m2": "The energy to part the interface into two relaxed slabs, with the film still strained.", "shortest_distance_across_A": "The shortest distance between an atom of the substrate and one of the film.", "interface_dipole_eV": "How far joining raises the film's levels against the substrate's, from where a common vacuum level puts them."}, "search": ["the learned potential PET-MAD, with D3's dispersion, relaxed 32 placings, and has a work of separation of 3.06 J/m² for this one", "MgAl₂O₄(111) is made neutral by a partly filled outer plane, and ends, before relaxing and in 2 cells of its face, in Al, Mg₂ at 0.6 Å, O₈ at 1.3 Å, Al₆ at 2.3 Å", "Li₂O ends, before relaxing and in one cell of its face, in Li, O at 0.7 Å, Li at 1.3 Å, Li at 2.6 Å"], "other_endings": [], "bonding": "shortest distance across 1.71 Å (O–Al, the film's atom first); contacts within 1.17 times their covalent radii and 0.7 Å of both atoms' shortest: O–Al 1.8 per nm² at 1.71 Å, Li–O 8.9 per nm² at 1.76–1.90 Å, O–Mg 3.6 per nm² at 1.96–2.01 Å, Li–Mg 3.6 per nm² at 2.60–2.63 Å", "structure": {"cell_A": [[-2.85, 4.937, 0.0], [-8.551, -4.937, 0.0], [0.0, 0.0, 50.4]], "symbols": "Al Mg Mg O O O O O O O O Al Al Al Al Al Al O O O O O O O O Mg Mg Al Al Mg Mg O O O O O O O O Al Al Al Al Al Al O O O O O O O O Mg Mg Al Al Mg Mg O O O O O O O O Al Al Al Al Al Al O O O O O O O O Mg Mg Al Al Mg Mg O O O O O O O O Al Al Al Al Al Al O O O O O O O O Mg Mg Al Li O Li Li O Li Li O Li Li O Li Li O Li Li O Li Li O Li Li O Li Li O Li Li O Li Li O Li Li O Li Li O Li Li O Li Li O Li Li O Li Li O Li Li O Li Li O Li Li O Li Li O Li Li O Li Li O Li Li O Li Li O Li Li O Li Li O Li Li O Li Li O Li Li O Li Li O Li Li O Li Li O Li Li O Li Li O Li Li O Li Li O Li Li O Li Li O Li Li O Li Li O Li Li O Li", "substrate_atoms": 112, "positions_from_the_learned_potential_A": [[-5.71, 3.28, 7.13], [-8.65, 1.59, 7.51], [-2.75, 1.71, 7.58], [-7.18, -2.41, 8.21], [-4.18, -2.41, 7.93], [-8.53, -0.07, 8.21], [-4.41, 2.51, 7.92], [-9.87, -2.41, 8.25], [-2.88, -0.14, 7.91], [-2.87, 4.93, 8.24], [-5.69, 0.01, 8.24], [-4.37, -0.79, 9.22], [-4.16, 4.18, 9.24], [-5.72, 1.55, 9.22], [-9.93, -0.8, 9.11], [-7.17, -0.85, 9.08], [-8.51, -3.26, 9.11], [-2.85, -1.64, 10.0], [-8.52, -1.63, 10.19], [-6.94, 0.78, 10.35], [-7.32, -4.22, 10.34], [-5.65, -1.46, 10.35], [-1.31, 0.7, 10.34], [-4.38, 0.76, 10.29], [-2.9, 3.45, 10.34], [-8.59, 1.62, 10.92], [-2.81, 1.67, 10.97], [-8.54, -4.93, 11.52], [-5.72, -0.01, 11.54], [-5.7, 3.29, 12.03], [-8.55, -1.65, 12.08], [-4.43, -0.73, 12.76], [-1.27, -0.73, 12.76], [-5.7, 1.47, 12.76], [-10.13, -0.73, 12.76], [-6.97, -0.73, 12.76], [-8.55, -3.47, 12.76], [-5.7, -3.29, 12.89], [-2.85, 1.65, 12.89], [-1.43, 0.82, 13.86], [-7.13, -4.11, 13.86], [-2.85, 3.29, 13.86], [-7.13, 0.82, 13.86], [-4.28, 0.82, 13.86], [-5.7, -1.65, 13.86], [-0.0, -0.0, 14.84], [-5.7, -0.0, 14.84], [-4.12, 2.38, 14.96], [-4.43, -2.56, 14.96], [-2.85, 0.18, 14.96], [-6.97, -2.56, 14.96], [-1.58, 2.38, 14.96], [-8.55, 0.18, 14.96], [-2.85, -1.65, 15.61], [-8.55, -1.65, 15.61], [-5.7, -3.29, 16.19], [-2.85, 1.65, 16.19], [-0.0, -0.0, 16.77], [-5.7, -0.0, 16.77], [-1.58, 0.91, 17.42], [-6.97, -4.03, 17.42], [-2.85, 3.11, 17.42], [-7.28, 0.91, 17.42], [-4.12, 0.91, 17.42], [-5.7, -1.82, 17.42], [-2.85, -1.65, 17.54], [-8.55, -1.65, 17.54], [-7.13, -2.47, 18.52], [-4.28, -2.47, 18.52], [-8.55, 0.0, 18.52], [-4.28, 2.47, 18.52], [-1.43, 2.47, 18.52], [-2.85, -0.0, 18.52], [-5.7, -3.29, 19.49], [-2.85, 1.65, 19.49], [-9.82, -0.91, 19.62], [-1.58, -0.91, 19.62], [-8.55, -3.11, 19.62], [-4.12, -0.91, 19.62], [-7.28, -0.91, 19.62], [-5.7, 1.82, 19.62], [-8.55, -4.93, 20.27], [-5.7, -0.0, 20.27], [-2.85, -1.64, 20.82], [-8.56, -1.66, 20.85], [-8.57, 1.63, 21.42], [-2.82, 1.66, 21.44], [-7.26, -2.37, 22.06], [-4.14, -2.38, 22.06], [-8.54, -0.18, 22.05], [-4.43, 2.55, 22.04], [-9.8, -2.37, 22.06], [-2.86, -0.18, 22.03], [-8.53, -4.92, 22.21], [-5.7, 0.03, 22.24], [-4.24, -0.82, 23.13], [-4.25, 4.12, 23.17], [-5.7, 1.7, 23.14], [-9.99, -0.82, 23.2], [-7.17, -0.85, 23.12], [-8.55, -3.31, 23.24], [-2.86, -1.65, 24.1], [-8.52, -1.66, 24.13], [-7.03, 0.73, 24.34], [-10.03, 0.76, 24.29], [-5.69, -1.44, 24.28], [-1.37, 0.72, 24.23], [-4.42, 0.76, 24.34], [-2.85, 3.42, 24.22], [-5.69, -3.18, 25.04], [-2.82, 1.71, 24.98], [-5.72, 0.01, 25.3], [-1.09, 1.79, 43.27], [-8.69, -1.5, 42.66], [-2.04, 0.15, 42.01], [-8.69, -1.5, 40.71], [-2.04, 0.15, 40.06], [-1.09, 1.79, 39.42], [-2.04, 0.15, 38.12], [-1.09, 1.79, 37.47], [-8.69, -1.5, 36.81], [-1.09, 1.79, 35.51], [-8.69, -1.5, 34.85], [-2.04, 0.15, 34.2], [-8.69, -1.5, 32.89], [-2.04, 0.15, 32.24], [-1.09, 1.79, 31.58], [-2.04, 0.15, 30.28], [-1.1, 1.76, 29.64], [-8.7, -1.58, 29.01], [-1.13, 1.55, 27.67], [-8.54, -4.83, 27.15], [-0.05, 0.0, 25.3], [-3.94, 0.15, 43.27], [-2.99, 1.79, 42.66], [-4.89, -1.5, 42.01], [-2.99, 1.79, 40.71], [-4.89, -1.5, 40.06], [-3.94, 0.15, 39.42], [-4.89, -1.5, 38.12], [-3.94, 0.15, 37.47], [-2.99, 1.79, 36.81], [-3.94, 0.15, 35.51], [-2.99, 1.79, 34.85], [-4.89, -1.5, 34.2], [-2.99, 1.79, 32.89], [-4.89, -1.5, 32.24], [-3.94, 0.15, 31.58], [-4.92, -1.48, 30.28], [-3.95, 0.16, 29.62], [-3.02, 1.81, 28.97], [-3.82, -0.03, 27.65], [-2.91, -1.57, 27.21], [-2.48, -0.87, 25.65], [-3.94, 3.44, 43.27], [-0.14, 0.15, 42.66], [-4.89, 1.8, 42.01], [-0.14, 0.15, 40.71], [-4.89, 1.79, 40.06], [-3.94, 3.44, 39.42], [-4.89, 1.79, 38.12], [-3.94, 3.44, 37.47], [-0.14, 0.15, 36.81], [-3.94, 3.44, 35.51], [-0.14, 0.15, 34.85], [-4.89, 1.79, 34.2], [-0.14, 0.15, 32.89], [-4.89, 1.79, 32.24], [-3.94, 3.44, 31.58], [-4.88, 1.77, 30.31], [-3.92, 3.44, 29.66], [-8.57, -4.77, 29.08], [-4.07, 3.8, 27.8], [-2.98, 1.76, 26.97], [-4.81, 1.88, 26.91], [-6.79, -1.5, 43.27], [-5.84, 0.15, 42.66], [-7.74, -3.14, 42.01], [-5.84, 0.15, 40.71], [-7.74, -3.14, 40.06], [-6.79, -1.5, 39.42], [-7.74, -3.14, 38.12], [-6.79, -1.5, 37.47], [-5.84, 0.15, 36.81], [-6.79, -1.5, 35.51], [-5.84, 0.15, 34.85], [-7.74, -3.14, 34.2], [-5.84, 0.15, 32.89], [-7.74, -3.14, 32.24], [-6.79, -1.5, 31.58], [-7.72, -3.13, 30.32], [-6.78, -1.48, 29.61], [-5.85, 0.21, 28.97], [-6.81, -1.44, 27.61], [-5.97, -3.14, 26.96], [-7.83, -3.14, 26.5], [-6.79, 1.79, 43.27], [-2.99, -1.5, 42.66], [-7.74, 0.15, 42.01], [-2.99, -1.5, 40.71], [-7.74, 0.15, 40.06], [-6.79, 1.79, 39.42], [-7.74, 0.15, 38.12], [-6.79, 1.79, 37.47], [-2.99, -1.5, 36.81], [-6.79, 1.79, 35.51], [-2.99, -1.5, 34.85], [-7.74, 0.15, 34.2], [-2.99, -1.5, 32.89], [-7.74, 0.15, 32.24], [-6.79, 1.79, 31.58], [-7.74, 0.15, 30.28], [-6.82, 1.79, 29.63], [-3.01, -1.58, 29.07], [-7.0, 1.96, 27.5], [-5.75, 0.22, 26.99], [-8.67, -0.73, 25.62], [-9.64, 0.15, 43.27], [-5.84, -3.14, 42.66], [-2.04, 3.44, 42.01], [-5.84, -3.15, 40.71], [-2.04, 3.44, 40.06], [-9.64, 0.15, 39.42], [-2.04, 3.44, 38.12], [-9.64, 0.15, 37.47], [-5.84, -3.14, 36.81], [-9.64, 0.15, 35.51], [-5.84, -3.14, 34.85], [-2.04, 3.44, 34.2], [-5.84, -3.14, 32.89], [-2.04, 3.44, 32.24], [-9.64, 0.15, 31.58], [-2.03, 3.41, 30.31], [-9.61, 0.16, 29.67], [-5.86, -3.11, 29.0], [-9.5, 0.16, 27.73], [-8.76, -1.61, 27.15], [-2.05, 3.38, 26.86]], "relaxed_positions_A": [[-5.71, 3.28, 7.13], [-8.65, 1.59, 7.51], [-2.75, 1.71, 7.58], [-7.18, -2.41, 8.21], [-4.18, -2.41, 7.93], [-8.53, -0.07, 8.21], [-4.41, 2.51, 7.92], [-9.87, -2.41, 8.25], [-2.88, -0.14, 7.91], [-2.87, 4.93, 8.24], [-5.69, 0.01, 8.24], [-4.37, -0.79, 9.22], [-4.16, 4.18, 9.24], [-5.72, 1.55, 9.22], [-9.93, -0.8, 9.11], [-7.17, -0.85, 9.08], [-8.51, -3.26, 9.11], [-2.85, -1.64, 10.0], [-8.52, -1.63, 10.19], [-6.94, 0.78, 10.35], [-7.32, -4.22, 10.34], [-5.65, -1.46, 10.35], [-1.31, 0.7, 10.34], [-4.38, 0.76, 10.29], [-2.9, 3.45, 10.34], [-8.59, 1.62, 10.92], [-2.81, 1.67, 10.97], [-8.54, -4.93, 11.52], [-5.72, -0.01, 11.54], [-5.7, 3.29, 12.03], [-8.55, -1.65, 12.08], [-4.43, -0.73, 12.76], [-1.27, -0.73, 12.76], [-5.7, 1.47, 12.76], [-10.13, -0.73, 12.76], [-6.97, -0.73, 12.76], [-8.55, -3.47, 12.76], [-5.7, -3.29, 12.89], [-2.85, 1.65, 12.89], [-1.43, 0.82, 13.86], [-7.13, -4.11, 13.86], [-2.85, 3.29, 13.86], [-7.13, 0.82, 13.86], [-4.28, 0.82, 13.86], [-5.7, -1.65, 13.86], [0.0, 0.0, 14.84], [-5.7, 0.0, 14.84], [-4.12, 2.38, 14.96], [-4.43, -2.56, 14.96], [-2.85, 0.18, 14.96], [-6.97, -2.56, 14.96], [-1.58, 2.38, 14.96], [-8.55, 0.18, 14.96], [-2.85, -1.65, 15.61], [-8.55, -1.65, 15.61], [-5.7, -3.29, 16.19], [-2.85, 1.65, 16.19], [0.0, 0.0, 16.77], [-5.7, 0.0, 16.77], [-1.58, 0.91, 17.42], [-6.97, -4.03, 17.42], [-2.85, 3.11, 17.42], [-7.28, 0.91, 17.42], [-4.12, 0.91, 17.42], [-5.7, -1.82, 17.42], [-2.85, -1.65, 17.54], [-8.55, -1.65, 17.54], [-7.13, -2.47, 18.52], [-4.28, -2.47, 18.52], [-8.55, 0.0, 18.52], [-4.28, 2.47, 18.52], [-1.43, 2.47, 18.52], [-2.85, 0.0, 18.52], [-5.7, -3.29, 19.49], [-2.85, 1.65, 19.49], [-9.82, -0.91, 19.62], [-1.58, -0.91, 19.62], [-8.55, -3.11, 19.62], [-4.12, -0.91, 19.62], [-7.28, -0.91, 19.62], [-5.7, 1.82, 19.62], [-8.55, -4.93, 20.27], [-5.7, 0.0, 20.27], [-2.85, -1.64, 20.82], [-8.56, -1.66, 20.85], [-8.57, 1.63, 21.42], [-2.83, 1.66, 21.44], [-7.26, -2.38, 22.06], [-4.14, -2.38, 22.07], [-8.54, -0.18, 22.06], [-4.43, 2.55, 22.05], [-9.8, -2.38, 22.07], [-2.86, -0.18, 22.04], [-8.53, -4.92, 22.22], [-5.7, 0.03, 22.25], [-4.24, -0.83, 23.14], [-4.25, 4.12, 23.18], [-5.7, 1.7, 23.15], [-9.98, -0.83, 23.21], [-7.17, -0.85, 23.13], [-8.55, -3.31, 23.24], [-2.87, -1.66, 24.12], [-8.52, -1.67, 24.14], [-7.04, 0.73, 24.35], [-10.03, 0.75, 24.31], [-5.69, -1.44, 24.29], [-1.38, 0.72, 24.24], [-4.42, 0.76, 24.35], [-2.85, 3.42, 24.23], [-5.69, -3.18, 25.05], [-2.82, 1.71, 25.0], [-5.72, 0.01, 25.31], [-1.09, 1.79, 43.33], [-8.69, -1.5, 42.72], [-2.03, 0.15, 42.07], [-8.69, -1.5, 40.77], [-2.03, 0.15, 40.12], [-1.09, 1.79, 39.48], [-2.04, 0.15, 38.18], [-1.09, 1.79, 37.53], [-8.69, -1.5, 36.87], [-1.09, 1.79, 35.56], [-8.69, -1.5, 34.91], [-2.04, 0.15, 34.26], [-8.69, -1.5, 32.95], [-2.04, 0.15, 32.29], [-1.09, 1.79, 31.64], [-2.04, 0.16, 30.32], [-1.1, 1.76, 29.69], [-8.69, -1.57, 29.04], [-1.14, 1.55, 27.69], [-8.55, -4.83, 27.18], [-0.06, 0.01, 25.31], [-3.94, 0.15, 43.33], [-2.99, 1.79, 42.72], [-4.88, -1.49, 42.07], [-2.99, 1.79, 40.77], [-4.88, -1.5, 40.12], [-3.94, 0.15, 39.48], [-4.89, -1.5, 38.18], [-3.94, 0.15, 37.53], [-2.99, 1.79, 36.87], [-3.94, 0.15, 35.56], [-2.99, 1.79, 34.91], [-4.89, -1.5, 34.26], [-2.99, 1.79, 32.95], [-4.89, -1.5, 32.29], [-3.94, 0.15, 31.64], [-4.92, -1.48, 30.32], [-3.95, 0.16, 29.66], [-3.02, 1.81, 29.0], [-3.81, -0.02, 27.67], [-2.9, -1.57, 27.24], [-2.47, -0.86, 25.66], [-3.94, 3.44, 43.33], [-0.14, 0.15, 42.72], [-4.88, 1.8, 42.07], [-0.14, 0.15, 40.77], [-4.88, 1.79, 40.12], [-3.94, 3.44, 39.48], [-4.89, 1.79, 38.18], [-3.94, 3.44, 37.53], [-0.14, 0.15, 36.87], [-3.94, 3.44, 35.56], [-0.14, 0.15, 34.91], [-4.89, 1.79, 34.26], [-0.14, 0.15, 32.95], [-4.89, 1.79, 32.29], [-3.94, 3.44, 31.64], [-4.88, 1.78, 30.35], [-3.92, 3.44, 29.71], [-8.57, -4.76, 29.11], [-4.06, 3.78, 27.83], [-2.98, 1.77, 27.0], [-4.81, 1.89, 26.88], [-6.79, -1.5, 43.33], [-5.84, 0.15, 42.72], [-7.73, -3.14, 42.07], [-5.84, 0.15, 40.77], [-7.73, -3.14, 40.12], [-6.79, -1.5, 39.48], [-7.74, -3.14, 38.18], [-6.79, -1.5, 37.53], [-5.84, 0.15, 36.87], [-6.79, -1.5, 35.56], [-5.84, 0.15, 34.91], [-7.74, -3.14, 34.26], [-5.84, 0.15, 32.95], [-7.74, -3.14, 32.29], [-6.79, -1.5, 31.64], [-7.72, -3.13, 30.36], [-6.78, -1.48, 29.65], [-5.85, 0.21, 28.99], [-6.8, -1.43, 27.62], [-5.98, -3.13, 26.98], [-7.85, -3.13, 26.49], [-6.79, 1.79, 43.33], [-2.99, -1.5, 42.72], [-7.73, 0.15, 42.07], [-2.99, -1.5, 40.77], [-7.73, 0.15, 40.12], [-6.79, 1.79, 39.48], [-7.74, 0.15, 38.18], [-6.79, 1.79, 37.53], [-2.99, -1.5, 36.87], [-6.79, 1.79, 35.56], [-2.99, -1.5, 34.91], [-7.74, 0.15, 34.26], [-2.99, -1.5, 32.95], [-7.74, 0.15, 32.29], [-6.79, 1.79, 31.64], [-7.74, 0.15, 30.32], [-6.82, 1.79, 29.67], [-3.02, -1.58, 29.11], [-7.0, 1.95, 27.52], [-5.75, 0.23, 27.01], [-8.69, -0.72, 25.62], [-9.64, 0.15, 43.33], [-5.84, -3.14, 42.72], [-2.03, 3.44, 42.07], [-5.84, -3.14, 40.77], [-2.03, 3.44, 40.12], [-9.64, 0.15, 39.48], [-2.04, 3.44, 38.18], [-9.64, 0.15, 37.53], [-5.84, -3.14, 36.87], [-9.64, 0.15, 35.56], [-5.84, -3.14, 34.91], [-2.04, 3.44, 34.26], [-5.84, -3.14, 32.95], [-2.04, 3.44, 32.29], [-9.64, 0.15, 31.64], [-2.03, 3.42, 30.35], [-9.61, 0.16, 29.71], [-5.86, -3.1, 29.02], [-9.5, 0.17, 27.75], [-8.77, -1.6, 27.18], [-2.06, 3.38, 26.87]], "largest_force_eV_per_A": 0.013}, "notes_on_the_results": {"warnings": ["The slab of MgAl₂O₄ carries a field, by which its levels are put 0.19 eV lower at the interface than in its middle. The values are less sure for that.", "Alone, the slab of MgAl₂O₄ has states deep in its gap, as a face that isn't fully reconstructed does. Its bare levels, the dipole and the work may therefore be far from a real surface's, and so may the line-up where the crystals hardly bond.", "The joined cell has rearranged, moving an atom of Li in Li₂O by 2.6 Å, and another search could end elsewhere.", "The crystals have begun to react or mix, and the values include that. These atoms have lost at least half of their shortest bonds to their own crystal, and are bonded to the other: 1 Li of Li₂O (from O to O)."]}, "run_times": ["structure search with the learned potential PET-MAD and D3 (238 atoms): 915 s on 16 vCPUs (AMD EPYC).", "r²SCAN+rVV10 potentials and edges of a bulk crystal in our DFT code, 2 runs (3 to 14 atoms): 4 s each on 16 vCPUs (AMD EPYC).", "HSE06 band edges of a bulk crystal in our DFT code, 2 runs (3 to 14 atoms): 4 to 11 s each on 16 vCPUs (AMD EPYC, Intel Xeon).", "r²SCAN+rVV10 relaxation of a slab in our DFT code, 3 runs (112 to 238 atoms): 40 to 471 s each on 16 vCPUs (AMD EPYC).", "r²SCAN+rVV10 single point of a slab in our DFT code, 3 runs (112 to 238 atoms): 38 to 127 s each on 16 vCPUs (AMD EPYC, Intel Xeon)."]}